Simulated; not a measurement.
{"material": "Pm-3m HoHg(100) on R-3m BaTiF₆(10-10)", "family": "metals on semiconductors and insulators", "design": {"substrate": "BaTiF6", "film": "HoHg", "fit": 1}, "method": "One abrupt interface between two stoichiometric slabs in vacuum, at 0 K, with the film strained to the substrate. Indices are on the axes of each space group's standard setting. Each crystal was relaxed beforehand in r²SCAN+rVV10 in VASP. The learned potential PET-MAD ranked its faces and endings, and with D3 chose the arrangement, and but for magnetic metals and some other magnets set the film's thinning and inner displacements and each slab's far face, which DFT holds as they are. r²SCAN+rVV10 in our DFT code (PAW, 480 eV, dipole correction) relaxed up to 6 Å on each side of the interface, and the same atoms of each slab alone, for up to three pairs of endings. The values are those of the pair with the highest work of separation less the cost of its two cuts, which is the potential's less what the bare slabs gain in DFT. Band edges are those of the unstrained bulk crystals in HSE06, plus any spin–orbit shift from r²SCAN in VASP, lined up by the atoms' potentials in each slab's middle, and followed to the interface along any field there.", "check_against_measurements": {"summary": "The barriers were compared with published measurements on 249 pairs, whatever face was measured and with a pair's two barriers related by its measured gap, and were 0.45 eV off for electrons and 0.53 for holes (root mean square), with the largest misses on wide gaps. Their differences between two substrates under one metal beat predicting none, though for electrons only narrowly without the gaps of over 5 eV, but those between two metals on one substrate didn't: they were 0.44 eV off against 0.38, though 70% of those measured at 0.2 eV or more had the right sign. The works were compared with those of 62 pairs, mostly from liquid drops on ceramics or glass and then raised by 28% (the median by which the solid metals' calculated surface energies exceed their liquids' measured surface tensions), and were 0.76 J/m² too high on average, most of all on nitrides, SiC and diamond, and their differences were worse than predicting none (1.04 against 0.54 J/m²). The dipole is unchecked. Where two metals' barriers were calculated to differ by 0.65 eV or more, the measured difference was typically a third of that, so a ranking of metals is the calculation's, and may not hold in real contacts. The 25 electron barriers that were calculated at 0.6 eV or less, with 1.5 eV or more for holes, were 0.5 eV too low on average. About a fifth of the library was added after this comparison: most of its magnets, ordered alloys and semimetals, every crystal of over 24 atoms, and those with Pr, Nd or a noble gas. Eleven electron barriers with those metals, seven of them Cr's, were then 0.77 eV off, or 0.43 without Cr on BN, which was 2.2 eV too low. Three more were stopped unfinished.", "properties": {"electron barrier": {"bar": "missed, with an error in a change of substrate of 0.63 eV, against a bar of 0.40 and 1.31 for predicting no change", "least_change_taken_as_resolved": "0.65 eV"}, "hole barrier": {"bar": "missed, with an error in a change of substrate of 0.80 eV, against a bar of 0.40 and 1.71 for predicting no change", "least_change_taken_as_resolved": "0.8 eV"}}, "failed": {"a barrier's change between two metals on one substrate": "an error of 0.44 eV, against a bar of 0.40 and 0.38 for predicting no change", "work of separation": "an error in a change of 1.04 J/m², against a bar of 0.45 and 0.54 for predicting no change"}}, "known_limit": "Against measurements of liquid metals on crystals with a gap, this method's works of separation did worse than predicting no change. They are those of ideal, clean faces, and can be many times the measured ones, above all on diamond, SiC and nitrides. Where our DFT code holds a lanthanide's 4f shell in the core, it uses pslibrary's PAW files with an added f projector. That projector was set by agreement with VASP, so a repeat in VASP isn't wholly independent.", "warnings": ["The 4f electrons of Ho are held in the core, as for a trivalent atom, by pslibrary's PAW files with an added f projector that was set by agreement with VASP.", "Nothing tests how far the two crystals would react in time, or whether this interface could be grown. Other faces, endings or oxygen contents can give very different values."], "caution": "Some of these results are doubtful; see the notes after them.", "substrate": {"formula": "BaTiF6", "space_group": "R-3m", "lattice_lengths_A": [7.346, 7.346, 7.177], "face": "(10-10)", "cells_in_the_ending": 1, "outer_planes_before_relaxing": "F, F₂ at 0.7 Å, BaTi at 1.5 Å, F₃ at 2.2 Å (the cut goes through a plane of F₃, and leaves it partly filled, with F)", "on_the_relaxed_bare_face": "each element's outermost atom lies at a depth of 0.0 Å for F, 1.3 Å for Ti and 1.6 Å for Ba", "hse06_gap_eV": 6.64, "r2scan_rvv10_gap_without_spin_orbit_coupling_eV": 4.98, "spin_orbit_coupling_included": true, "bare_ionisation_energy_eV": 10.59, "bare_electron_affinity_eV": 3.96}, "film": {"formula": "HoHg", "space_group": "Pm-3m", "lattice_lengths_A": [3.66, 3.66, 3.66], "face": "(100)", "cells_in_the_ending": 1, "outer_planes_before_relaxing": "Ho, Hg at 1.8 Å", "on_the_relaxed_bare_face": "each element's outermost atom lies at a depth of 0.0 Å for Ho and 1.7 Å for Hg", "note": "The lattice lengths are the unstrained crystal's, and the bare levels the strained film's.", "bare_work_function_eV": 3.34}, "fit": "4 cells of HoHg(100) on 1 of BaTiF₆(10-10), with [001] along [0001], in 52.7 Å² and 104 atoms; the film is strained by +0.4% and −2.0% in the plane and +1.1% along its normal", "values": {"electron_barrier_eV": 0.45, "hole_barrier_eV": 6.19, "work_of_separation_J_per_m2": 1.42, "shortest_distance_across_A": 2.17, "interface_dipole_eV": -1.07}, "standard_errors": {"electron_barrier_eV": 0.2, "hole_barrier_eV": 0.2, "interface_dipole_eV": 0.2}, "definitions": {"electron_barrier_eV": "The substrate's conduction edge less the Fermi level.", "hole_barrier_eV": "The Fermi level less the substrate's valence edge.", "work_of_separation_J_per_m2": "The energy to part the interface into two relaxed slabs, with the film still strained.", "shortest_distance_across_A": "The shortest distance between an atom of the substrate and one of the film.", "interface_dipole_eV": "How far joining raises the film's levels against the substrate's, from where a common vacuum level puts them.", "standard_errors": "Rough allowances for tied endings, a field in a slab, charge in r²SCAN's bands or a semimetal's gap on the k-mesh. They aren't statistical, and leave out the method's own error."}, "search": ["the learned potential PET-MAD, with D3's dispersion, relaxed 32 placings of 2 pairs of endings, and has a work of separation of 1.48 J/m² for this one", "BaTiF₆ ends, before relaxing and in one cell of its face, in F, F₂ at 0.7 Å, BaTi at 1.5 Å, F₃ at 2.2 Å (the cut goes through a plane of F₃, and leaves it partly filled, with F)", "HoHg ends, before relaxing and in one cell of its face, in Ho, Hg at 1.8 Å", "the potential has no spin, and was given Y in place of Ho"], "other_endings": ["in the same DFT with HoHg ending in Hg, Ho at 1.8 Å, which ranks 0.98 J/m² behind: electron barrier 0.58 eV, hole barrier 6.05 eV, dipole −0.18 eV and work of separation 0.44 J/m², with a bare work function of 4.36 eV for HoHg and Ho–F nearest across (its joined cell's furthest atom, of Ho, moved 0.78 Å; less sure, for charge in r²SCAN's own bands)"], "bonding": "shortest distance across 2.17 Å (Ho–F, the film's atom first); contacts within 1.17 times their covalent radii and 0.7 Å of both atoms' shortest: Ho–F 13.3 per nm² at 2.17–2.49 Å, Ho–Ti 1.9 per nm² at 2.94 Å", "structure": {"cell_A": [[7.177, 0.0, 0.0], [0.0, 7.346, 0.0], [0.0, 0.0, 48.0]], "symbols": "F F F Ba Ti F F F F F F Ba Ti F F F F F F Ba Ti F F F F F F Ba Ti F F F F F F Ba Ti F F F F F F Ba Ti F F F F F F Ba Ti F F F F F F Ba Ti F F F F F F Ba Ti F F F Hg Ho Hg Ho Hg Ho Hg Ho Hg Ho Hg Ho Hg Ho Hg Ho Hg Ho Hg Ho Hg Ho Hg Ho Hg Ho Hg Ho Hg Ho Hg Ho", "substrate_atoms": 72, "positions_from_the_learned_potential_A": [[4.72, 0.0, 6.81], [7.17, 1.25, 7.47], [0.01, 6.11, 7.47], [2.39, 0.0, 8.42], [6.0, 0.0, 8.14], [7.14, 3.68, 8.98], [4.88, 6.01, 8.96], [4.88, 1.34, 8.95], [2.31, 4.94, 9.51], [2.31, 2.41, 9.51], [7.06, 0.0, 9.73], [4.8, 3.68, 10.39], [1.18, 3.68, 10.33], [2.44, 0.0, 11.06], [0.13, 2.38, 11.17], [0.13, 4.97, 11.17], [4.7, 1.29, 11.78], [4.7, 6.06, 11.78], [2.38, 3.68, 11.79], [7.16, 0.0, 12.47], [3.59, 7.35, 12.55], [4.85, 3.67, 13.16], [2.46, 6.05, 13.28], [2.46, 1.29, 13.28], [7.11, 4.97, 13.91], [7.11, 2.38, 13.91], [4.72, 7.35, 14.03], [2.39, 3.67, 14.66], [5.98, 3.67, 14.66], [0.07, 7.35, 15.28], [4.85, 2.38, 15.4], [4.85, 4.97, 15.4], [2.33, 1.29, 16.03], [2.33, 6.05, 16.03], [7.11, 3.67, 16.15], [4.78, 7.35, 16.78], [1.2, 7.35, 16.78], [2.46, 3.67, 17.4], [0.07, 6.05, 17.52], [0.07, 1.29, 17.52], [4.72, 4.97, 18.15], [4.72, 2.38, 18.15], [2.33, 7.35, 18.27], [0.0, 3.67, 18.9], [3.59, 3.67, 18.9], [4.85, 7.35, 19.52], [2.46, 2.38, 19.64], [2.46, 4.97, 19.64], [7.11, 1.29, 20.27], [7.11, 6.05, 20.27], [4.72, 3.67, 20.39], [2.4, 0.0, 20.9], [5.99, 7.35, 20.96], [0.1, 3.67, 21.86], [4.9, 6.08, 21.84], [4.9, 1.27, 21.84], [2.35, 4.98, 22.68], [2.35, 2.36, 22.68], [0.04, 7.34, 22.43], [4.79, 3.67, 23.06], [1.2, 3.67, 23.35], [2.16, 7.34, 24.15], [0.01, 2.42, 24.14], [0.01, 4.92, 24.14], [4.64, 1.42, 24.76], [4.64, 5.92, 24.76], [2.23, 3.67, 25.01], [6.89, 7.34, 24.93], [3.49, 7.34, 25.44], [2.64, 5.74, 26.48], [2.64, 1.6, 26.48], [4.84, 7.34, 26.98], [0.54, 1.83, 41.19], [5.92, 3.67, 39.48], [0.54, 1.84, 37.58], [5.92, 3.67, 35.68], [0.54, 1.83, 33.83], [6.03, 3.66, 31.88], [0.92, 2.09, 29.75], [6.02, 3.67, 28.27], [4.12, 1.83, 41.19], [2.33, 3.67, 39.48], [4.13, 1.84, 37.58], [2.33, 3.67, 35.68], [4.12, 1.83, 33.83], [2.38, 3.67, 32.04], [4.07, 2.05, 29.95], [2.42, 3.67, 27.34], [0.54, 5.5, 41.19], [5.92, 7.34, 39.48], [0.54, 5.51, 37.58], [5.92, 7.34, 35.68], [0.54, 5.51, 33.83], [5.85, 7.33, 32.04], [0.93, 5.26, 29.75], [6.11, 7.34, 28.81], [4.12, 5.5, 41.19], [2.33, 7.34, 39.48], [4.13, 5.51, 37.58], [2.33, 7.34, 35.68], [4.12, 5.51, 33.83], [2.25, 7.34, 31.83], [4.08, 5.3, 29.96], [2.58, 7.34, 28.15]], "relaxed_positions_A": [[4.72, 0.0, 6.81], [7.17, 1.25, 7.47], [0.01, 6.11, 7.47], [2.39, 0.0, 8.42], [6.0, 0.0, 8.14], [7.14, 3.68, 8.98], [4.88, 6.01, 8.96], [4.88, 1.34, 8.95], [2.31, 4.94, 9.51], [2.31, 2.41, 9.51], [7.06, 0.0, 9.73], [4.8, 3.68, 10.39], [1.18, 3.68, 10.33], [2.44, 0.0, 11.06], [0.13, 2.38, 11.17], [0.13, 4.97, 11.17], [4.7, 1.29, 11.78], [4.7, 6.06, 11.78], [2.38, 3.68, 11.79], [7.16, 0.0, 12.47], [3.59, 7.35, 12.55], [4.85, 3.67, 13.16], [2.46, 6.05, 13.28], [2.46, 1.29, 13.28], [7.11, 4.97, 13.91], [7.11, 2.38, 13.91], [4.72, 7.35, 14.03], [2.39, 3.67, 14.66], [5.98, 3.67, 14.66], [0.07, 7.35, 15.28], [4.85, 2.38, 15.4], [4.85, 4.97, 15.4], [2.33, 1.29, 16.03], [2.33, 6.05, 16.03], [7.11, 3.67, 16.15], [4.78, 7.35, 16.78], [1.2, 7.35, 16.78], [2.46, 3.67, 17.4], [0.07, 6.05, 17.52], [0.07, 1.29, 17.52], [4.72, 4.97, 18.15], [4.72, 2.38, 18.15], [2.33, 7.35, 18.27], [0.0, 3.67, 18.9], [3.59, 3.67, 18.9], [4.85, 7.35, 19.52], [2.46, 2.38, 19.64], [2.46, 4.97, 19.64], [7.11, 1.29, 20.27], [7.11, 6.05, 20.27], [4.72, 3.67, 20.39], [2.4, -0.0, 20.99], [5.98, 7.35, 20.98], [0.09, 3.67, 21.77], [4.88, 6.07, 21.85], [4.88, 1.28, 21.85], [2.38, 4.99, 22.6], [2.38, 2.35, 22.6], [0.03, 7.35, 22.46], [4.81, 3.67, 23.05], [1.22, 3.67, 23.26], [2.2, 7.35, 24.05], [0.04, 2.4, 24.09], [0.04, 4.94, 24.09], [4.66, 1.4, 24.74], [4.66, 5.95, 24.74], [2.36, 3.67, 24.94], [6.97, 7.35, 24.94], [3.52, 7.35, 25.36], [2.38, 5.88, 26.38], [2.38, 1.47, 26.38], [4.81, 7.34, 26.94], [0.55, 1.83, 41.05], [5.93, 3.67, 39.34], [0.55, 1.84, 37.44], [5.93, 3.67, 35.54], [0.55, 1.83, 33.69], [6.02, 3.67, 31.81], [0.85, 2.04, 29.67], [5.9, 3.67, 28.28], [4.13, 1.83, 41.05], [2.34, 3.67, 39.34], [4.14, 1.84, 37.44], [2.34, 3.67, 35.54], [4.13, 1.83, 33.69], [2.36, 3.67, 31.88], [4.09, 1.99, 29.93], [2.3, 3.67, 27.13], [0.55, 5.5, 41.05], [5.93, 7.34, 39.34], [0.55, 5.51, 37.44], [5.93, 7.34, 35.54], [0.55, 5.51, 33.69], [5.88, 7.34, 31.97], [0.85, 5.3, 29.67], [6.04, 7.34, 28.73], [4.13, 5.5, 41.05], [2.34, 7.34, 39.34], [4.14, 5.51, 37.44], [2.34, 7.34, 35.54], [4.13, 5.51, 33.69], [2.25, 7.34, 31.73], [4.08, 5.34, 29.93], [2.63, 7.35, 28.16]], "largest_force_eV_per_A": 0.049}, "notes_on_the_results": {"warnings": ["BaTiF₆'s bare levels, and so the dipole, are those of its partly filled plane, and may be far from a real surface's. So may the line-up, where the crystals hardly bond.", "The Fermi level has reached r²SCAN's own conduction band, whose carriers hold it back, so the barriers are less sure. The edges are read just behind the relaxed atoms."]}, "run_times": ["structure search with the learned potential PET-MAD and D3 (104 atoms): 161 s on 16 vCPUs (Intel Xeon).", "r²SCAN+rVV10 potentials and edges of a bulk crystal in our DFT code (8 atoms): 5 s on 16 vCPUs (AMD EPYC).", "HSE06 band edges of a bulk crystal in our DFT code (8 atoms): 7 s on 16 vCPUs (AMD EPYC).", "r²SCAN+rVV10 relaxation of a slab in our DFT code, 5 runs (32 to 104 atoms): 33 to 1,604 s each on 16 vCPUs (Intel Xeon).", "r²SCAN+rVV10 single point of a slab in our DFT code, 5 runs (32 to 104 atoms): 30 to 503 s each on 16 vCPUs (AMD EPYC, Intel Xeon)."]}